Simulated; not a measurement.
{"formula": "Mg3CuGe2", "space_group": "Pnma", "property": "orbital make-up of the electronic states", "method": {"name": "r²SCAN, with Löwdin's projections of the states", "program": "our DFT code", "known_error": "In our tests on 61 crystals, our DFT code and VASP agreed within 0.05 eV on a centre and 1 point on a share nine times in ten, but another choice of orbitals often changes a share by 10 to 60% of itself, and typically moves a centre by 0.1 eV, or by 0.3 for an early metal's d and 0.7 for a metal's p."}, "notes": ["Our DFT code projects the states on free atoms' orbitals, made orthogonal by Löwdin's method, and our own script averages over energy, so counts and shares are approximate.", "A shell's centre is the mean energy of the middle 80% of its filled states, over all its element's atoms, and its marks are the means around their 10% and 90% points. Its count includes its share of the bonds, so a formally empty shell has one too.", "Energies are from the Fermi level, and states are counted down to −12 eV, or −17 for Ge 4s and Ge 4p. A shell may have gaps between its marks, so its centre is a mean and needn't be a level. Weight in a distant band can pull a mark far out, and the centre too.", "Densities of states are of both spins, and are converged to about 5%, except beside narrow peaks and in dips. Those at the Fermi level are averaged over about 0.1 eV, so beside a steep edge they take in its tail.", "The rest of the states lies in shells that aren't named, such as most elements' outer s, or in no orbital, as between the atoms. Most metals' empty p shells aren't projected on, so their neighbours' counts and shares take in part of that weight."], "structure": {"cell": {"a": 10.51, "b": 3.998, "c": 10.71}, "sites": [["Mg", "4c", 0.0533, 0.25, 0.1155], ["Mg", "4c", 0.223, 0.25, 0.7915], ["Mg", "4c", 0.3749, 0.25, 0.0483], ["Cu", "4c", 0.1221, 0.25, 0.3637], ["Ge", "4c", 0.3099, 0.25, 0.488], ["Ge", "4c", 0.4903, 0.25, 0.8071]], "relaxed_in": "r²SCAN", "starting_structure": "a guess, made by putting other elements into a known structure and scaling its cell"}, "values": {"filled_shells": {"Cu 3d": {"electrons_per_atom": 9.8, "centre_eV": -3.69, "lower_mark_eV": -4.5, "upper_mark_eV": -2.7}, "Ge 4s": {"electrons_per_atom": 1.7, "centre_eV": -8.54, "lower_mark_eV": -10.0, "upper_mark_eV": -3.4}, "Ge 4p": {"electrons_per_atom": 4.1, "centre_eV": -2.61, "lower_mark_eV": -5.1, "upper_mark_eV": -0.5}}, "states_at_the_fermi_level_per_eV_per_atom": 0.33, "mean_states_per_eV_per_atom_in_ranges_from_the_fermi_level": {"−1.5 to 0 eV": 0.4, "−0.3 to 0 eV": 0.36, "0 to 0.3 eV": 0.27, "0 to 1.5 eV": 0.25}, "shares_at_the_fermi_level_percent": {"Ge 4p": 72, "Cu 3d": 6, "Ge 4s": 3, "the rest": 19}, "states_at_the_fermi_level_per_eV_per_atom_of_its_element": {"Cu 3d": 0.12, "Ge 4s": 0.026, "Ge 4p": 0.72}}, "ground_state": {"method": "r²SCAN", "program": "our DFT code", "energy_above_hull_meV_per_atom": 95, "magnetic_order": "none"}, "notes_on_the_results": {"notes": ["Within 1.5 eV of the Fermi level the density of states, per eV and atom and averaged over about 0.1 eV, is highest (0.49) at −1.30 eV. Within 1.5 eV of the Fermi level it is lowest (0.21) at +0.90 eV."]}, "run_times": {"this_property": ["Our DFT code, r²SCAN single point with density of states (24 atoms, 144 k-points, 714-point k-mesh for the density of states): 2.0 min on 16 vCPUs (Intel Xeon)."]}}